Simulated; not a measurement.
{"material": "Im-3m Mo(100) on Cc BiScO₃(010)", "family": "metals on semiconductors and insulators", "design": {"substrate": "BiScO3", "film": "Mo", "fit": 1}, "method": "One abrupt interface between two stoichiometric slabs in vacuum, at 0 K, with the film strained to the substrate. Indices are on the axes of each space group's standard setting. Each crystal was relaxed beforehand in r²SCAN+rVV10 in VASP. The learned potential PET-MAD ranked its faces and endings, and with D3 chose the arrangement, and but for magnetic metals and some other magnets set the film's thinning and inner displacements and each slab's far face, which DFT holds as they are. r²SCAN+rVV10 in our DFT code (PAW, 480 eV, dipole correction) relaxed up to 6 Å on each side of the interface, and the same atoms of each slab alone, for up to three pairs of endings. The values are those of the pair with the highest work of separation less the cost of its two cuts, which is the potential's less what the bare slabs gain in DFT. That pair's bare substrate is then looked up in a table, made once beforehand, of the slabs that this library's calculations relaxed for the same cut of that face. The lowest in the same cell and on the same k-mesh is taken, unless one on another mesh, or in a smaller cell that tiles this one, is clearly lower. Any with more paired anions is passed over. The table's slab is run as it stands, in this cell and on this k-mesh, and here it's 0.09 J/m² lower than the search's own. So the work of separation, the substrate's bare levels and the dipole are that slab's. The bare film is the search's own, and may not be its lowest. The field that carries the joined cell's band edges to the interface is still fitted with the search's own slab. Band edges are those of the unstrained bulk crystals in HSE06, plus any spin–orbit shift, lined up by the atoms' potentials in each slab's middle, and followed to the interface along any field there. The spin–orbit shifts of BiScO₃ are HSE06's own, on that build. They're how far the whole zone's edges move, against the mean potential, when the coupling is turned on.", "check_against_measurements": {"summary": "The barriers were compared with published measurements on 249 pairs, whatever face was measured and with a pair's two barriers related by its measured gap, and were 0.45 eV off for electrons and 0.53 for holes (root mean square), with the largest misses on wide gaps. Their differences between two substrates under one metal beat predicting none, though for electrons only narrowly without the gaps of over 5 eV, but those between two metals on one substrate didn't: they were 0.44 eV off against 0.38, though 70% of those measured at 0.2 eV or more had the right sign. The works were compared with those of 62 pairs, mostly from liquid drops on ceramics or glass and then raised by 28% (the median by which the solid metals' calculated surface energies exceed their liquids' measured surface tensions), and were 0.76 J/m² too high on average, most of all on nitrides, SiC and diamond, and their differences were worse than predicting none (1.04 against 0.54 J/m²). The dipole is unchecked. Where two metals' barriers were calculated to differ by 0.65 eV or more, the measured difference was typically a third of that, so a ranking of metals is the calculation's, and may not hold in real contacts. The 25 electron barriers that were calculated at 0.6 eV or less, with 1.5 eV or more for holes, were 0.5 eV too low on average. About a fifth of the library was added after this comparison: most of its magnets, ordered alloys and semimetals, every crystal of over 24 atoms, and those with Pr, Nd or a noble gas. Eleven electron barriers with those metals, seven of them Cr's, were then 0.77 eV off, or 0.43 without Cr on BN, which was 2.2 eV too low. Three more were stopped unfinished.", "properties": {"electron barrier": {"bar": "missed, with an error in a change of substrate of 0.63 eV, against a bar of 0.40 and 1.31 for predicting no change", "least_change_taken_as_resolved": "0.65 eV"}, "hole barrier": {"bar": "missed, with an error in a change of substrate of 0.80 eV, against a bar of 0.40 and 1.71 for predicting no change", "least_change_taken_as_resolved": "0.8 eV"}}, "failed": {"a barrier's change between two metals on one substrate": "an error of 0.44 eV, against a bar of 0.40 and 0.38 for predicting no change", "work of separation": "an error in a change of 1.04 J/m², against a bar of 0.45 and 0.54 for predicting no change"}}, "known_limit": "Against measurements of liquid metals on crystals with a gap, this method's works of separation did worse than predicting no change. They are those of ideal, clean faces, and can be many times the measured ones, above all on diamond, SiC and nitrides.", "warnings": ["Nothing tests how far the two crystals would react in time, or whether this interface could be grown. Other faces, endings or oxygen contents can give very different values."], "caution": "Some of these results are doubtful; see the notes after them.", "substrate": {"formula": "BiScO3", "space_group": "Cc", "lattice_lengths_A": [9.855, 5.791, 10.05], "face": "(010)", "cells_in_the_ending": 1, "outer_planes_before_relaxing": "O₄, Bi₂O₂ at 0.9 Å, Sc₄ at 1.3 Å, Bi₂O₂ at 1.7 Å", "on_the_relaxed_bare_face": "each element's outermost atom lies at a depth of 0.0 Å for Bi, 0.4 Å for O and 1.5 Å for Sc", "hse06_gap_eV": 3.52, "r2scan_rvv10_gap_without_spin_orbit_coupling_eV": 3.1, "spin_orbit_coupling_included": true, "bare_ionisation_energy_eV": 6.54, "bare_electron_affinity_eV": 3.03}, "film": {"formula": "Mo", "space_group": "Im-3m", "lattice_lengths_A": [3.149, 3.149, 3.149], "face": "(100)", "cells_in_the_ending": 1, "outer_planes_before_relaxing": "Mo, Mo at 1.6 Å", "note": "The lattice lengths are the unstrained crystal's, and the bare levels the strained film's.", "bare_work_function_eV": 3.88}, "fit": "9 cells of Mo(100) on 1 of BiScO₃(010), with [001] along [100], in 94.0 Å² and 212 atoms; the film is strained by +4.5% and +0.9% in the plane and −1.6% along its normal", "values": {"electron_barrier_eV": 1.13, "hole_barrier_eV": 2.39, "work_of_separation_J_per_m2": 2.96, "shortest_distance_across_A": 1.93, "interface_dipole_eV": -0.28}, "standard_errors": {}, "definitions": {"electron_barrier_eV": "The substrate's conduction edge less the Fermi level.", "hole_barrier_eV": "The Fermi level less the substrate's valence edge.", "work_of_separation_J_per_m2": "The energy to part the interface into two relaxed slabs, with the film still strained.", "shortest_distance_across_A": "The shortest distance between an atom of the substrate and one of the film.", "interface_dipole_eV": "How far joining raises the film's levels against the substrate's, from where a common vacuum level puts them."}, "search": ["the learned potential PET-MAD, with D3's dispersion, relaxed 32 placings, and has a work of separation of 3.01 J/m² for this one, against its own bare slabs", "BiScO₃ ends, before relaxing and in one cell of its face, in O₄, Bi₂O₂ at 0.9 Å, Sc₄ at 1.3 Å, Bi₂O₂ at 1.7 Å"], "other_endings": [], "bonding": "shortest distance across 1.93 Å (Mo–O, the film's atom first); contacts within 1.17 times their covalent radii and 0.7 Å of both atoms' shortest: Mo–O 12.8 per nm² at 1.93–2.27 Å, Mo–Bi 4.3 per nm² at 2.82–3.12 Å", "structure": {"cell_A": [[9.855, 0.0, 0.0], [3.164, 9.539, 0.0], [0.0, 0.0, 46.08]], "symbols": "O O O O O O Bi Bi Sc Sc Sc Sc Bi Bi O O O O O O O O O O O O Bi Bi Sc Sc Sc Sc Bi Bi O O O O O O O O O O O O Bi Bi Sc Sc Sc Sc Bi Bi O O O O O O O O O O O O Bi Bi Sc Sc Sc Sc Bi Bi O O O O O O O O O O O O Bi Bi Sc Sc Sc Sc Bi Bi O O O O O O O O O O O O Bi Bi Sc Sc Sc Sc Bi Bi O O O O O O O O O O O O Bi Bi Sc Sc Sc Sc Bi Bi O O O O O O Mo Mo Mo Mo Mo Mo Mo Mo Mo Mo Mo Mo Mo Mo Mo Mo Mo Mo Mo Mo Mo Mo Mo Mo Mo Mo Mo Mo Mo Mo Mo Mo Mo Mo Mo Mo Mo Mo Mo Mo Mo Mo Mo Mo Mo Mo Mo Mo Mo Mo Mo Mo Mo Mo Mo Mo Mo Mo Mo Mo Mo Mo Mo Mo Mo Mo Mo Mo Mo Mo Mo Mo", "substrate_atoms": 140, "positions_from_the_learned_potential_A": [[7.74, 7.41, 7.07], [2.59, 7.51, 7.12], [5.26, 9.18, 7.43], [6.7, 0.19, 7.41], [3.4, 2.34, 7.87], [6.53, 4.52, 8.12], [7.87, 9.28, 7.92], [4.43, 7.35, 7.96], [4.74, 3.57, 8.59], [7.9, 6.06, 8.45], [1.8, 1.29, 8.52], [11.24, 8.62, 8.26], [7.83, 2.64, 8.66], [11.28, 4.93, 8.78], [9.55, 0.69, 8.76], [10.02, 6.95, 8.86], [3.65, 4.88, 9.6], [9.03, 4.47, 9.26], [5.85, 2.31, 9.66], [1.3, 2.96, 9.78], [3.16, 7.68, 9.85], [7.55, 7.34, 10.01], [10.59, 9.2, 10.28], [2.15, 0.26, 10.23], [8.32, 2.32, 10.82], [11.11, 5.44, 10.9], [9.8, 0.09, 10.82], [9.66, 7.33, 10.97], [9.81, 3.66, 11.23], [3.26, 6.06, 11.27], [6.54, 1.27, 11.32], [6.41, 8.46, 11.36], [3.12, 2.5, 11.6], [6.53, 4.78, 11.7], [4.63, 0.48, 11.71], [5.16, 6.8, 11.75], [8.57, 4.82, 12.5], [3.68, 4.45, 12.53], [1.12, 2.53, 12.54], [6.08, 2.87, 12.58], [7.66, 7.64, 12.91], [2.7, 7.3, 12.96], [5.27, 9.22, 12.97], [6.99, 0.05, 12.99], [3.53, 2.05, 13.8], [6.17, 5.29, 13.8], [4.95, 0.03, 13.84], [4.72, 7.3, 13.86], [4.84, 3.66, 14.17], [8.11, 6.05, 14.19], [1.6, 1.28, 14.2], [11.35, 8.43, 14.22], [8.06, 2.53, 14.53], [1.6, 4.8, 14.55], [9.52, 0.52, 14.59], [10.04, 6.82, 14.59], [3.64, 4.82, 15.4], [8.61, 4.45, 15.42], [6.05, 2.53, 15.43], [1.15, 2.87, 15.48], [2.73, 7.64, 15.81], [7.63, 7.3, 15.85], [10.19, 9.22, 15.86], [2.06, 0.05, 15.89], [8.46, 2.05, 16.69], [11.1, 5.29, 16.69], [0.02, 0.03, 16.74], [9.65, 7.3, 16.76], [9.77, 3.66, 17.06], [3.18, 6.05, 17.08], [6.53, 1.28, 17.1], [6.43, 8.43, 17.12], [3.14, 2.53, 17.42], [6.53, 4.8, 17.44], [4.59, 0.52, 17.49], [5.11, 6.82, 17.49], [8.57, 4.82, 18.29], [3.68, 4.45, 18.32], [1.12, 2.53, 18.33], [6.08, 2.87, 18.37], [7.66, 7.64, 18.7], [2.7, 7.3, 18.75], [5.27, 9.22, 18.76], [6.99, 0.05, 18.78], [3.53, 2.05, 19.59], [6.17, 5.29, 19.59], [4.95, 0.03, 19.64], [4.72, 7.3, 19.65], [4.84, 3.66, 19.96], [8.11, 6.05, 19.98], [1.6, 1.28, 19.99], [11.35, 8.43, 20.02], [8.06, 2.53, 20.32], [1.6, 4.8, 20.34], [9.52, 0.52, 20.38], [10.04, 6.82, 20.39], [3.64, 4.82, 21.19], [8.61, 4.45, 21.21], [6.05, 2.53, 21.22], [1.15, 2.87, 21.27], [2.81, 7.62, 21.49], [7.65, 7.44, 21.57], [10.34, 9.2, 21.79], [2.12, 0.29, 21.82], [8.49, 2.07, 22.49], [11.13, 5.24, 22.46], [12.9, 9.51, 22.55], [9.6, 7.27, 22.56], [9.8, 3.68, 22.82], [3.15, 6.15, 22.93], [6.47, 1.25, 22.94], [6.49, 8.46, 23.1], [3.06, 2.3, 22.66], [6.09, 4.96, 23.19], [4.52, 0.69, 23.19], [5.1, 6.86, 23.04], [8.82, 4.63, 24.31], [4.06, 4.34, 23.92], [1.31, 2.36, 24.03], [6.24, 2.83, 24.27], [7.76, 7.44, 24.31], [12.18, 7.53, 24.21], [5.32, 9.13, 24.78], [7.55, 0.49, 24.63], [3.34, 1.98, 26.46], [6.25, 5.29, 25.36], [8.05, 9.23, 26.71], [5.08, 7.22, 26.03], [4.78, 3.37, 25.64], [8.22, 6.05, 25.61], [1.59, 1.27, 25.7], [11.45, 8.58, 25.66], [8.1, 2.66, 25.44], [11.65, 5.71, 26.66], [3.22, 9.4, 26.79], [9.87, 7.3, 26.32], [3.99, 4.75, 26.8], [8.33, 4.48, 27.06], [6.39, 2.76, 26.99], [10.21, 2.55, 26.97], [4.94, 9.17, 39.01], [9.96, 1.22, 37.72], [4.94, 9.17, 36.09], [9.96, 1.22, 34.58], [4.93, 9.16, 33.0], [9.97, 1.2, 31.5], [4.97, 9.19, 29.87], [9.96, 1.2, 28.42], [4.98, 5.99, 39.01], [3.31, 7.58, 37.72], [4.98, 5.99, 36.09], [3.31, 7.58, 34.58], [4.98, 6.0, 33.01], [3.31, 7.58, 31.45], [5.0, 5.98, 29.9], [3.26, 7.87, 28.36], [5.02, 2.81, 39.01], [3.35, 4.4, 37.72], [5.02, 2.81, 36.09], [3.35, 4.4, 34.58], [5.02, 2.81, 33.02], [3.35, 4.43, 31.55], [5.02, 2.77, 29.96], [3.54, 4.38, 28.59], [8.23, 9.17, 39.01], [3.39, 1.22, 37.72], [8.22, 9.17, 36.09], [3.39, 1.22, 34.58], [8.22, 9.16, 32.99], [3.38, 1.21, 31.53], [8.22, 9.2, 29.84], [3.36, 1.42, 28.46], [8.27, 5.99, 39.01], [6.6, 7.58, 37.72], [8.26, 5.99, 36.09], [6.6, 7.58, 34.58], [8.27, 5.98, 33.0], [6.62, 7.58, 31.51], [8.28, 6.03, 29.87], [6.56, 7.62, 28.48], [8.31, 2.81, 39.01], [6.64, 4.4, 37.72], [8.3, 2.81, 36.09], [6.64, 4.4, 34.58], [8.3, 2.8, 33.02], [6.65, 4.41, 31.49], [8.3, 2.77, 29.95], [6.8, 4.35, 28.41], [11.51, 9.17, 39.01], [6.68, 1.22, 37.72], [11.51, 9.17, 36.09], [6.68, 1.22, 34.58], [11.5, 9.15, 32.99], [6.69, 1.2, 31.51], [11.44, 9.14, 29.86], [6.57, 1.35, 28.47], [11.55, 5.99, 39.01], [9.88, 7.58, 37.72], [11.55, 5.99, 36.09], [9.88, 7.58, 34.58], [11.55, 5.99, 32.97], [9.88, 7.56, 31.48], [11.52, 5.96, 29.77], [9.85, 7.56, 28.4], [1.74, 2.81, 39.01], [9.92, 4.4, 37.72], [1.73, 2.81, 36.09], [9.92, 4.4, 34.58], [1.72, 2.81, 33.03], [9.93, 4.4, 31.45], [1.78, 2.77, 29.97], [9.88, 4.12, 28.34]], "relaxed_positions_A": [[7.74, 7.41, 7.07], [2.59, 7.51, 7.12], [5.26, 9.18, 7.43], [6.7, 0.19, 7.41], [3.4, 2.34, 7.87], [6.53, 4.52, 8.12], [7.87, 9.28, 7.92], [4.43, 7.35, 7.96], [4.74, 3.57, 8.59], [7.9, 6.06, 8.45], [1.8, 1.29, 8.52], [11.24, 8.62, 8.26], [7.83, 2.64, 8.66], [11.28, 4.93, 8.78], [9.55, 0.69, 8.76], [10.02, 6.95, 8.86], [3.65, 4.88, 9.6], [9.03, 4.47, 9.26], [5.85, 2.31, 9.66], [1.3, 2.96, 9.78], [3.16, 7.68, 9.85], [7.55, 7.34, 10.01], [10.59, 9.2, 10.28], [2.15, 0.26, 10.23], [8.32, 2.32, 10.82], [11.11, 5.44, 10.9], [9.8, 0.09, 10.82], [9.66, 7.33, 10.97], [9.81, 3.66, 11.23], [3.26, 6.06, 11.27], [6.54, 1.27, 11.32], [6.41, 8.46, 11.36], [3.12, 2.5, 11.6], [6.53, 4.78, 11.7], [4.63, 0.48, 11.71], [5.16, 6.8, 11.75], [8.57, 4.82, 12.5], [3.68, 4.45, 12.53], [1.12, 2.53, 12.54], [6.08, 2.87, 12.58], [7.66, 7.64, 12.91], [2.7, 7.3, 12.96], [5.27, 9.22, 12.97], [6.99, 0.05, 12.99], [3.53, 2.05, 13.8], [6.17, 5.29, 13.8], [4.95, 0.03, 13.84], [4.72, 7.3, 13.86], [4.84, 3.66, 14.17], [8.11, 6.05, 14.19], [1.6, 1.28, 14.2], [11.35, 8.43, 14.22], [8.06, 2.53, 14.53], [1.6, 4.8, 14.55], [9.52, 0.52, 14.59], [10.04, 6.82, 14.59], [3.64, 4.82, 15.4], [8.61, 4.45, 15.42], [6.05, 2.53, 15.43], [1.15, 2.87, 15.48], [2.73, 7.64, 15.81], [7.63, 7.3, 15.85], [10.19, 9.22, 15.86], [2.06, 0.05, 15.89], [8.46, 2.05, 16.69], [11.1, 5.29, 16.69], [0.02, 0.03, 16.74], [9.65, 7.3, 16.76], [9.77, 3.66, 17.06], [3.18, 6.05, 17.08], [6.53, 1.28, 17.1], [6.43, 8.43, 17.12], [3.14, 2.53, 17.42], [6.53, 4.8, 17.44], [4.59, 0.52, 17.49], [5.11, 6.82, 17.49], [8.57, 4.82, 18.29], [3.68, 4.45, 18.32], [1.12, 2.53, 18.33], [6.08, 2.87, 18.37], [7.66, 7.64, 18.7], [2.7, 7.3, 18.75], [5.27, 9.22, 18.76], [6.99, 0.05, 18.78], [3.53, 2.05, 19.59], [6.17, 5.29, 19.59], [4.95, 0.03, 19.64], [4.72, 7.3, 19.65], [4.84, 3.66, 19.96], [8.11, 6.05, 19.98], [1.6, 1.28, 19.99], [11.35, 8.43, 20.02], [8.06, 2.53, 20.32], [1.6, 4.8, 20.34], [9.52, 0.52, 20.38], [10.04, 6.82, 20.39], [3.64, 4.82, 21.19], [8.61, 4.45, 21.21], [6.05, 2.53, 21.22], [1.15, 2.87, 21.27], [2.8, 7.62, 21.49], [7.62, 7.42, 21.59], [10.31, 9.21, 21.79], [2.12, 0.35, 21.85], [8.47, 2.08, 22.48], [11.13, 5.24, 22.46], [12.87, 9.52, 22.55], [9.59, 7.27, 22.56], [9.79, 3.69, 22.83], [3.11, 6.16, 22.95], [6.44, 1.26, 22.94], [6.5, 8.49, 23.12], [3.01, 2.29, 22.69], [6.06, 5.01, 23.14], [4.51, 0.71, 23.16], [5.06, 6.94, 23.09], [8.8, 4.66, 24.27], [4.02, 4.46, 24.01], [1.26, 2.34, 24.04], [6.19, 2.88, 24.24], [7.81, 7.54, 24.33], [12.11, 7.51, 24.21], [5.4, 9.17, 24.88], [7.51, 0.52, 24.63], [3.23, 2.31, 26.5], [6.29, 5.38, 25.23], [7.93, 9.19, 26.77], [5.08, 7.21, 26.0], [4.79, 3.45, 25.62], [8.24, 6.07, 25.57], [1.58, 1.32, 25.75], [11.38, 8.57, 25.64], [8.07, 2.67, 25.39], [11.66, 5.7, 26.84], [3.15, 9.41, 26.78], [9.9, 7.24, 26.31], [4.83, 4.7, 27.21], [8.21, 4.52, 27.04], [6.42, 2.63, 26.93], [10.06, 2.53, 26.94], [4.86, 9.14, 39.0], [9.89, 1.19, 37.71], [4.86, 9.14, 36.08], [9.88, 1.19, 34.57], [4.84, 9.13, 33.0], [9.89, 1.18, 31.5], [4.9, 9.15, 29.9], [9.91, 1.22, 28.41], [4.9, 5.97, 39.0], [3.24, 7.55, 37.71], [4.9, 5.96, 36.08], [3.23, 7.55, 34.57], [4.9, 5.97, 33.0], [3.21, 7.55, 31.45], [4.9, 5.98, 29.95], [3.15, 7.96, 28.37], [4.94, 2.79, 39.0], [3.28, 4.37, 37.71], [4.94, 2.78, 36.08], [3.27, 4.37, 34.57], [4.94, 2.78, 33.02], [3.26, 4.41, 31.5], [4.95, 2.73, 29.98], [3.51, 4.25, 28.54], [8.15, 9.14, 39.0], [3.32, 1.19, 37.71], [8.14, 9.14, 36.08], [3.31, 1.19, 34.57], [8.14, 9.12, 32.99], [3.31, 1.17, 31.53], [8.15, 9.16, 29.88], [3.24, 1.43, 28.46], [8.19, 5.97, 39.0], [6.52, 7.55, 37.71], [8.18, 5.96, 36.08], [6.52, 7.55, 34.57], [8.19, 5.95, 32.99], [6.54, 7.56, 31.52], [8.18, 6.01, 29.88], [6.45, 7.57, 28.54], [8.23, 2.79, 39.0], [6.56, 4.37, 37.71], [8.22, 2.78, 36.08], [6.56, 4.37, 34.57], [8.23, 2.77, 33.01], [6.55, 4.39, 31.47], [8.19, 2.74, 29.97], [6.6, 4.4, 28.35], [11.43, 9.14, 39.0], [6.6, 1.19, 37.71], [11.43, 9.14, 36.08], [6.6, 1.19, 34.57], [11.42, 9.12, 32.98], [6.6, 1.17, 31.53], [11.34, 9.13, 29.88], [6.49, 1.35, 28.47], [11.47, 5.97, 39.0], [9.81, 7.55, 37.71], [11.47, 5.96, 36.08], [9.8, 7.55, 34.57], [11.47, 5.95, 32.98], [9.8, 7.54, 31.49], [11.45, 5.92, 29.83], [9.76, 7.54, 28.42], [1.66, 2.79, 39.0], [9.85, 4.37, 37.71], [1.65, 2.78, 36.08], [9.84, 4.37, 34.57], [1.65, 2.77, 33.03], [9.84, 4.38, 31.46], [1.66, 2.73, 30.01], [9.71, 4.1, 28.38]], "largest_force_eV_per_A": 0.053}, "notes_on_the_results": {"warnings": ["The joined cell has rearranged, moving an atom of Bi in BiScO₃ by 1.4 Å, and another search could end elsewhere.", "The crystals have begun to react or mix, and the values include that. These atoms have lost at least half of their shortest bonds to their own crystal, and are bonded to the other: 2 Bi of BiScO₃ (from O to Mo) and 1 O of BiScO₃ (from Bi to Mo).", "Alone, the slab of BiScO₃ has rearranged, moving an atom of Bi by 1.4 Å. Its bare levels are that slab's, and the work is measured against it.", "The method joins the film to the table's slab again only where under 0.5 J/m² of work is left, so this joined cell is the search's own, and may not be the lowest. A lower one would have a higher work, and could have another line-up and dipole.", "The comparison with measurements had each search's own bare slabs and joined cell, so it doesn't test a work that is found this way.", "The comparison with measurements had no search of the whole zone, and took every spin–orbit shift from r²SCAN, so it doesn't test how the edges of BiScO₃ are found here."]}, "run_times": ["structure search with the learned potential PET-MAD and D3 (212 atoms): 623 s on 16 vCPUs (AMD EPYC).", "r²SCAN+rVV10 potentials and edges of a bulk crystal in our DFT code (20 atoms): 12 s on 16 vCPUs (AMD EPYC).", "HSE06 band edges of a bulk crystal in our DFT code (20 atoms): 8 s on 60 vCPUs (AMD EPYC).", "r²SCAN+rVV10 relaxation of a slab in our DFT code, 3 runs (72 to 212 atoms): 88 to 1,909 s each on 16 vCPUs (Intel Xeon).", "r²SCAN+rVV10 single point of a slab in our DFT code (212 atoms): 438 s on 60 vCPUs (Intel Xeon).", "r²SCAN+rVV10 single point of a slab in our DFT code, 2 runs (72 to 140 atoms): 248 to 531 s each on 16 vCPUs (Intel Xeon).", "r²SCAN+rVV10 single point of the table's slab in our DFT code (140 atoms): 225 s on 16 vCPUs (AMD EPYC).", "HSE06 band edges of BiScO₃, at listed points and over the zone, in our DFT code (20 atoms): 48 s on 16 vCPUs (Intel Xeon).", "HSE06 band edges of BiScO₃ over the zone, without and with spin–orbit coupling, each started from r²SCAN, in our DFT code (20 atoms): 552 s on 16 vCPUs (Intel Xeon)."]}